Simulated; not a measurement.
{"series": "Adsorption of the chlorosilanes on amorphous HfO₂ with 6.7 OH per nm²", "what_changes": "the number of Cl", "about": "These values are gathered from the members' own records, and the series may have further members that aren't given here. A pair of members is compared in the methods that have both. The methods disagree on it if two put it in opposite orders, each by more than any stated margin, and it's otherwise too close to tell if one is within that margin. Signs are counted likewise. A percentage is null where the mean size is within the margin. Agreement between methods doesn't show that they're right.", "quantities": [{"quantity": "adsorption energy, in eV", "methods_and_checks": ["Plane-wave PAW DFT, with one adsorbate in a periodic slab's cell. A learned potential proposed the poses, r²SCAN+rVV10 relaxed the best, and the other functionals took its lowest structure, which they relaxed again on metals and left as it was elsewhere, so another form may be lower in them. Each value is for the lowest structure found in which the adsorbate stays whole, counted from the clean slab and the free adsorbate, and is negative for binding. A member that reacted in every start, or in effect in its lowest structure, is missing. Reactions weren't searched for and no barrier was calculated, so a member with no remark on a lower product may be only metastable too. Members can also differ in their cell, as each one's coverage shows, and unlike surfaces in their slab's thickness and in how fully they're ended."], "members": [{"member": "SiH4", "note": "0.8 per nm²; H partly bonded to the surface's Hf at 2.63 Å, reaching below the outermost atoms; its class is unchecked against measurements", "r²SCAN+rVV10": -0.4, "rev-vdW-DF2": -0.33, "RPBE-D3": -0.39, "HSE06-D3": -0.51, "ωB97M-V": -0.45}, {"member": "SiH3Cl", "note": "0.8 per nm²; H bonded to the surface's Hf at 2.14 Å, hydrogen-bonded, reaching below the outermost atoms; the search also met a lower product of a reaction, at -1.58 eV in r²SCAN+rVV10; its class is unchecked against measurements", "r²SCAN+rVV10": -0.66, "rev-vdW-DF2": -0.45, "RPBE-D3": -0.43, "HSE06-D3": -0.83, "ωB97M-V": -0.63}, {"member": "SiCl4", "note": "0.8 per nm²; Cl bonded to the surface's Hf at 2.67 Å, hydrogen-bonded; the search also met a lower product of a reaction, at -2.05 eV in r²SCAN+rVV10; its class is unchecked against measurements", "r²SCAN+rVV10": -1.48, "rev-vdW-DF2": -1.16, "RPBE-D3": -0.89, "HSE06-D3": -1.66, "ωB97M-V": -1.53}], "agreement": {"margin": 0.05, "all methods": {"on_each_member's_sign": {"agree": 3, "disagree": 0}, "on_each_pair's_order": {"agree": 2, "disagree": 0, "too_close_to_tell": 1}}, "rev-vdW-DF2 against r²SCAN+rVV10": {"on_each_member's_sign": {"agree": 3, "disagree": 0}, "on_each_pair's_order": {"agree": 3, "disagree": 0}, "mean_difference": 0.2, "mean_absolute_difference_as_percent_of_the_mean_size": 23.6, "mean_absolute_difference_in_changes_between_members_as_percent_of_their_mean_size": 23.1}, "RPBE-D3 against r²SCAN+rVV10": {"on_each_member's_sign": {"agree": 3, "disagree": 0}, "on_each_pair's_order": {"agree": 2, "disagree": 0, "too_close_to_tell": 1}, "mean_difference": 0.277, "mean_absolute_difference_as_percent_of_the_mean_size": 32.7, "mean_absolute_difference_in_changes_between_members_as_percent_of_their_mean_size": 53.7}, "HSE06-D3 against r²SCAN+rVV10": {"on_each_member's_sign": {"agree": 3, "disagree": 0}, "on_each_pair's_order": {"agree": 3, "disagree": 0}, "mean_difference": -0.153, "mean_absolute_difference_as_percent_of_the_mean_size": 18.1, "mean_absolute_difference_in_changes_between_members_as_percent_of_their_mean_size": 6.5}, "ωB97M-V against r²SCAN+rVV10": {"on_each_member's_sign": {"agree": 3, "disagree": 0}, "on_each_pair's_order": {"agree": 3, "disagree": 0}, "mean_difference": -0.0233, "mean_absolute_difference_as_percent_of_the_mean_size": 5.1, "mean_absolute_difference_in_changes_between_members_as_percent_of_their_mean_size": 7.4}}}]}